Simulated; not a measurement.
{"series": "The cleavage of fcc crystals on (1 1 1), with H between sites, 2 in 1 cell", "what_changes": "the crystal", "about": "These values are gathered from the members' own records, and the series may have further members that aren't given here. A pair of members is compared in the methods that have both. The methods disagree on it if two put it in opposite orders, each by more than any stated margin, and it's otherwise too close to tell if one is within that margin. Signs are counted likewise. A percentage is null where the mean size is within the margin. Agreement between methods doesn't show that they're right.", "quantities": [{"quantity": "the change in the relaxed work of separation, in eV for each guest", "methods_and_checks": ["The work of separation is the energy to part the crystal at a cut, per unit area, and so is the sum of the two new faces' energies. The rigid one moves the two sides apart with no atom relaxed, and the traction is its slope with the opening. The relaxed work's change for each guest is the guest's energy on the new face less that in the crystal, which is the segregation energy in Rice and Wang's theory of embrittlement. A negative one weakens the crystal. The number of guests is fixed, as in a fast fracture, and every cell is neutral. r²SCAN relaxed a member in VASP 6.6.1 (a patched build), and any other functional is a single point on its structures, strained to its own lattice but for HSE06 and r²SCAN+rVV10. On the cases calculated so far, the main method passed its check against published measurements, most of them taken from abstracts or at second hand: against hydrogen's measured heats of adsorption on metals, less those of solution, the sign was right in 16 of 16. The size was off by 27% (0.19 eV) at the median of 16, and typically 1.3 times the measured one, and the order was right in 96% of the pairs whose measurements differ by over 30%."], "agreement": {"margin": 0.03, "all methods": {"on_each_pair's_order": {"agree": 5, "disagree": 1}}, "PBEsol against r2SCAN": {"on_each_pair's_order": {"agree": 5, "disagree": 0, "too_close_to_tell": 1}, "mean_difference": 0.0125, "mean_absolute_difference_as_percent_of_the_mean_size": 6.8}, "RPBE against r2SCAN": {"on_each_pair's_order": {"agree": 5, "disagree": 0, "too_close_to_tell": 1}, "mean_difference": 0.0525, "mean_absolute_difference_as_percent_of_the_mean_size": 14.6}, "r2SCAN+rVV10 against r2SCAN": {"on_each_pair's_order": {"agree": 5, "disagree": 0, "too_close_to_tell": 1}, "mean_difference": -0.035, "mean_absolute_difference_as_percent_of_the_mean_size": 5.0}}}, {"quantity": "the change in the peak of the rigid traction, in per cent"}]}